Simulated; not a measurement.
{"series": "Adsorption of the secondary amines on Si(100)-(2×1), with one H on each dimer atom", "what_changes": "the alkyl groups", "about": "These values are gathered from the members' own records, and the series may have further members that aren't given here. A pair of members is compared in the methods that have both. The methods disagree on it if two put it in opposite orders, each by more than any stated margin, and it's otherwise too close to tell if one is within that margin. Signs are counted likewise. A percentage is null where the mean size is within the margin. Agreement between methods doesn't show that they're right.", "quantities": [{"quantity": "adsorption energy, in eV", "methods_and_checks": ["Plane-wave PAW DFT, with one adsorbate in a periodic slab's cell. A learned potential proposed the poses, r²SCAN+rVV10 relaxed the best, and the other functionals took its lowest structure, which they relaxed again on metals and left as it was elsewhere, so another form may be lower in them. Each value is for the lowest structure found in which the adsorbate stays whole, counted from the clean slab and the free adsorbate, and is negative for binding. A member that reacted in every start, or in effect in its lowest structure, is missing. Reactions weren't searched for and no barrier was calculated, so a member with no remark on a lower product may be only metastable too. Members can also differ in their cell, as each one's coverage shows, and unlike surfaces in their slab's thickness and in how fully they're ended."], "members": [{"member": "HNMe2", "note": "0.8 per nm²; no bond to the surface; its class is unchecked against measurements", "r²SCAN+rVV10": -0.31, "rev-vdW-DF2": -0.3, "RPBE-D3": -0.29, "HSE06-D3": -0.34, "ωB97M-V": -0.37}, {"member": "HNEtMe", "note": "0.8 per nm²; no bond to the surface; its class is unchecked against measurements", "r²SCAN+rVV10": -0.32, "rev-vdW-DF2": -0.32, "RPBE-D3": -0.3, "HSE06-D3": -0.37, "ωB97M-V": -0.39}, {"member": "HNEt2", "note": "0.8 per nm²; no bond to the surface; its class is unchecked against measurements", "r²SCAN+rVV10": -0.35, "rev-vdW-DF2": -0.37, "RPBE-D3": -0.34, "HSE06-D3": -0.43, "ωB97M-V": -0.43}], "agreement": {"margin": 0.05, "all methods": {"on_each_member's_sign": {"agree": 3, "disagree": 0}, "on_each_pair's_order": {"agree": 0, "disagree": 0, "too_close_to_tell": 3}}, "rev-vdW-DF2 against r²SCAN+rVV10": {"on_each_member's_sign": {"agree": 3, "disagree": 0}, "on_each_pair's_order": {"agree": 0, "disagree": 0, "too_close_to_tell": 3}, "mean_difference": -0.00333, "mean_absolute_difference_as_percent_of_the_mean_size": 3.1, "mean_absolute_difference_in_changes_between_members_as_percent_of_their_mean_size": null}, "RPBE-D3 against r²SCAN+rVV10": {"on_each_member's_sign": {"agree": 3, "disagree": 0}, "on_each_pair's_order": {"agree": 0, "disagree": 0, "too_close_to_tell": 3}, "mean_difference": 0.0167, "mean_absolute_difference_as_percent_of_the_mean_size": 5.1, "mean_absolute_difference_in_changes_between_members_as_percent_of_their_mean_size": null}, "HSE06-D3 against r²SCAN+rVV10": {"on_each_member's_sign": {"agree": 3, "disagree": 0}, "on_each_pair's_order": {"agree": 0, "disagree": 0, "too_close_to_tell": 3}, "mean_difference": -0.0533, "mean_absolute_difference_as_percent_of_the_mean_size": 16.3, "mean_absolute_difference_in_changes_between_members_as_percent_of_their_mean_size": null}, "ωB97M-V against r²SCAN+rVV10": {"on_each_member's_sign": {"agree": 3, "disagree": 0}, "on_each_pair's_order": {"agree": 0, "disagree": 0, "too_close_to_tell": 3}, "mean_difference": -0.07, "mean_absolute_difference_as_percent_of_the_mean_size": 21.4, "mean_absolute_difference_in_changes_between_members_as_percent_of_their_mean_size": null}}}]}